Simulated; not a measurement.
{"title": "Ordered monolayers of R–NH₂ (R = phenyl) on bare Ru(0001)", "method": "Plane-wave PAW DFT in VASP 6.6.1, at 0 K with no vibrations. rev-vdW-DF2 relaxed the structures, and r²SCAN+rVV10, optB88-vdW and BEEF-vdW are single points on those. The three vdW-DFs use VASP's recommended PAW datasets at 500 eV, and r²SCAN+rVV10 harder ones at 600 eV. The single points have real-space projectors, a dipole correction and on a metal a finer mesh of k-points than the relaxations. Smearing is Gaussian, of 0.15 eV on a metal and otherwise 0.03, and energies are extrapolated to none. At each density, rigid molecules with extended chains were packed from random starts, the learned potential PET-MAD-S with D3 relaxed and varied the best of those, and DFT relaxed the lowest few. The free molecule is the lowest of up to four conformers, with its chain extended. Where a layer seemed to lie too high it had a further start, which was built from a like layer with another tail or on a like face, or came from a longer search on the potential. Further searches started with a ring lying flat on the face, and at each density also with an upright molecule beside it. That one was free to leave the face.", "known_errors": "This kind of calculation missed our marks against measured monolayers, each of which was compared at its measured density, or else at the one with the lowest energy per molecule. For 33 layers the change of work function was off by 0.5 to 0.6 eV (69 to 87%, by the functional), mostly too negative, which is about as poor as guessing one value. Only 8 of those were measured from a clean face, and there rev-vdW-DF2 was off by 0.4 eV (56%). The tilts of 22 were off by 23° (109%), mostly too large. The thicknesses of 13 were off by 18%, and the densities of 18 by 19%, both mostly too small. The energies are unchecked. A second, harder search of 55 random layers found a packing over 0.1 eV lower for 3 of them, by up to 0.3 eV (16%). It moved their changes of work function, which depend strongly on the packing, by about 0.14 eV (12%) on average, and by up to 1.6 eV. Finer k-points moved 16 layers' energies by at most 0.02 eV (0.3% on average). The layer is a perfect crystal with at most three molecules in its cell, on a flat face. So small a cell can space the heads unevenly, which overstates a layer's crowding. A real layer has disordered chains, domains and pinholes, and may rebuild the face, as thiolates do on Cu, Ag and Au by binding adatoms. The search started from the stated form of the head, with acidic protons free to move, so another form may be lower. No barrier to forming the layer, or to its falling apart, was calculated. The energies leave out the entropy that a gas loses on binding, and any solvent, so they don't by themselves say which density forms. ", "face": {"name": "bare Ru(0001)", "made": "The slab was cut from the bulk crystal, with 4 atomic layers. The lowest 2 are held at the bulk's places. It keeps the lattice constants of r²SCAN+rVV10, and was relaxed again in each layer's own cell."}, "molecule": {"formula": "C₆H₇N", "smiles": "Nc1ccccc1", "R": "phenyl"}, "equation": "R–NH₂ → RNH₂*", "notation": "* marks what is on the face, and a negative energy is downhill from the clean face and the gas. A tilt is from the face's normal, and the thickness runs from the clean face's highest atom to each molecule's highest, both other than H, and is averaged over the cell's molecules. The change of work function is that of the vacuum level over the face, against that under the slab.", "layers": [{"molecules_per_nm²": 4.54, "area_per_molecule_Å²": 22.0, "molecules_in_the_cell": 2, "k_points": "7×7", "energy_of_the_equation_per_molecule_eV": {"rev-vdW-DF2": -1.57, "r²SCAN+rVV10": -1.73, "optB88-vdW": -1.52, "BEEF-vdW": -0.85}, "energy_per_area_in_rev-vdW-DF2_eV_per_nm²": -7.1, "change_of_work_function_eV": {"rev-vdW-DF2": -2.76, "r²SCAN+rVV10": -2.82, "optB88-vdW": -2.73, "BEEF-vdW": -2.61}, "work_function_of_the_clean_slab_eV": {"rev-vdW-DF2": 5.36, "r²SCAN+rVV10": 5.16, "optB88-vdW": 5.32, "BEEF-vdW": 5.23}, "tilt_of_each_tail_degrees": [89, 71], "thickness_Å": 4.1, "each_molecule's_bonds_to_the_face_Å": ["C–Ru 2.16, C–Ru 2.17, C–Ru 2.17, N–Ru 2.21, C–Ru 2.34, C–Ru 2.48, C–Ru 2.49, C–Ru 2.51, C–Ru 2.68", "none"], "packings_relaxed_with_the_potential": 80, "DFT's_other_packings_above_it_eV_per_molecule": [0.61], "doubts": ["Some of these results are doubtful; see the notes after them."], "notes_on_the_results": {"doubts": ["Not every molecule has a bond to the face, going by distances.", "A ring has leant over, and binds the metal through its own carbons, so its values are unlike an upright layer's, which in BEEF-vdW is often the lower."]}}, {"molecules_per_nm²": 3.97, "area_per_molecule_Å²": 25.2, "molecules_in_the_cell": 2, "k_points": "6×6", "energy_of_the_equation_per_molecule_eV": {"rev-vdW-DF2": -1.71, "r²SCAN+rVV10": -1.89, "optB88-vdW": -1.65, "BEEF-vdW": -0.97}, "energy_per_area_in_rev-vdW-DF2_eV_per_nm²": -6.8, "change_of_work_function_eV": {"rev-vdW-DF2": -2.84, "r²SCAN+rVV10": -2.89, "optB88-vdW": -2.81, "BEEF-vdW": -2.7}, "work_function_of_the_clean_slab_eV": {"rev-vdW-DF2": 5.36, "r²SCAN+rVV10": 5.18, "optB88-vdW": 5.33, "BEEF-vdW": 5.24}, "tilt_of_each_tail_degrees": [89, 92], "thickness_Å": 3.9, "each_molecule's_bonds_to_the_face_Å": ["C–Ru 2.15, C–Ru 2.17, C–Ru 2.18, N–Ru 2.23, C–Ru 2.35, C–Ru 2.45, C–Ru 2.57, C–Ru 2.61, C–Ru 2.61", "none"], "packings_relaxed_with_the_potential": 80, "DFT's_other_packings_above_it_eV_per_molecule": [0.54], "doubts": ["Some of these results are doubtful; see the notes after them."], "notes_on_the_results": {"doubts": ["Not every molecule has a bond to the face, going by distances.", "A ring has leant over, and binds the metal through its own carbons, so its values are unlike an upright layer's, which in BEEF-vdW is often the lower."]}}, {"molecules_per_nm²": 3.17, "area_per_molecule_Å²": 31.5, "molecules_in_the_cell": 2, "k_points": "5×6", "energy_of_the_equation_per_molecule_eV": {"rev-vdW-DF2": -1.78, "r²SCAN+rVV10": -1.98, "optB88-vdW": -1.69, "BEEF-vdW": -0.84}, "energy_per_area_in_rev-vdW-DF2_eV_per_nm²": -5.6, "change_of_work_function_eV": {"rev-vdW-DF2": -2.26, "r²SCAN+rVV10": -2.31, "optB88-vdW": -2.23, "BEEF-vdW": -2.11}, "work_function_of_the_clean_slab_eV": {"rev-vdW-DF2": 5.35, "r²SCAN+rVV10": 5.17, "optB88-vdW": 5.32, "BEEF-vdW": 5.23}, "tilt_of_each_tail_degrees": [88, 46], "thickness_Å": 3.7, "each_molecule's_bonds_to_the_face_Å": ["C–Ru 2.19, C–Ru 2.20, C–Ru 2.20, N–Ru 2.23, C–Ru 2.26, C–Ru 2.26, C–Ru 2.30", "N–Ru 2.30"], "packings_relaxed_with_the_potential": 52, "doubts": ["Some of these results are doubtful; see the notes after them."], "notes_on_the_results": {"doubts": ["A ring has leant over, and binds the metal through its own carbons, so its values are unlike an upright layer's, which in BEEF-vdW is often the lower."]}}], "between_the_densities": {"molecules_per_nm²_with_the_lowest_energy_per_molecule": {"rev-vdW-DF2": 3.17, "r²SCAN+rVV10": 3.17, "optB88-vdW": 3.17, "BEEF-vdW": 3.97}, "one_density_is_within_0.05_eV_of_the_lowest_in_every_method": false, "energy_of_each_added_molecule_eV": {"from 3.17 to 3.97 per nm²": {"rev-vdW-DF2": -1.4, "r²SCAN+rVV10": -1.6, "optB88-vdW": -1.5, "BEEF-vdW": -1.5}, "from 3.97 to 4.54 per nm²": {"rev-vdW-DF2": -0.6, "r²SCAN+rVV10": -0.6, "optB88-vdW": -0.6, "BEEF-vdW": 0.0}}, "note": "An added molecule's energy is a small difference between two layers, which magnifies their errors several times."}, "structure_of_one_layer": {"molecules_per_nm²": 3.17, "cell_Å": [[-8.091, -4.671, 0.0], [1.348, -7.007, 0.0], [0.0, 0.0, 30.0]], "atoms_Å": ["Ru -5.39 -7.79 1.00 held", "Ru -4.05 -8.56 3.13 held", "Ru -5.40 -7.80 5.28", "Ru -4.05 -8.54 7.38", "Ru -6.74 -5.45 1.00 held", "Ru -5.39 -6.23 3.13 held", "Ru -6.74 -5.45 5.28", "Ru -5.43 -6.20 7.32", "Ru -4.05 -5.45 1.00 held", "Ru -2.70 -6.23 3.13 held", "Ru -4.06 -5.46 5.27", "Ru -2.72 -6.21 7.39", "Ru -5.39 -3.11 1.00 held", "Ru -4.05 -3.89 3.13 held", "Ru -4.06 -10.11 5.27", "Ru -4.06 -3.90 7.37", "Ru -1.35 -5.45 1.00 held", "Ru 0.00 -6.23 3.13 held", "Ru -1.34 -5.45 5.25", "Ru -0.02 -6.29 7.42", "Ru -2.70 -3.11 1.00 held", "Ru -1.35 -3.89 3.13 held", "Ru -2.70 -3.14 5.25", "Ru -1.32 -3.92 7.30", "Ru -2.70 -7.79 1.00 held", "Ru -2.70 -1.56 3.13 held", "Ru -2.70 -7.79 5.25", "Ru -1.31 -8.63 7.34", "Ru 0.00 -3.11 1.00 held", "Ru -6.74 -8.56 3.13 held", "Ru -0.01 -3.12 5.27", "Ru -6.78 -8.56 7.39", "Ru -1.35 -0.78 1.00 held", "Ru 0.00 -1.56 3.13 held", "Ru -0.00 -7.78 5.26", "Ru 0.03 -1.55 7.31", "Ru -6.74 -10.12 1.00 held", "Ru -6.74 -3.89 3.13 held", "Ru -6.75 -10.13 5.27", "Ru -5.41 -10.94 7.33", "N -3.83 -3.38 9.53", "C -3.59 -1.96 9.40", "C -4.81 -1.14 9.46", "C -4.56 0.32 9.48", "C -3.24 0.86 9.49", "C -2.04 0.03 9.47", "C -2.27 -1.43 9.48", "H -3.07 -3.87 10.01", "H -4.73 -3.58 9.99", "H -5.49 -1.48 10.27", "H -5.38 0.93 9.88", "H -3.08 1.89 9.86", "H -1.21 0.33 10.14", "H -1.47 -2.07 9.85", "N -6.69 -8.77 9.68", "C -7.28 -7.94 10.68", "C -6.95 -6.58 10.75", "C -7.53 -5.78 11.73", "C -8.46 -6.30 12.63", "C -8.79 -7.65 12.56", "C -8.20 -8.47 11.59", "H -5.67 -8.68 9.62", "H -6.94 -9.76 9.78", "H -6.27 -6.15 10.01", "H -7.25 -4.72 11.79", "H -8.91 -5.66 13.39", "H -9.50 -8.09 13.27", "H -8.44 -9.54 11.56"]}, "run_times": ["rev-vdW-DF2 relaxation of a molecule in VASP, with the learned potential PET-MAD-S choosing the steps (14 atoms): 173 s on 32 vCPUs (AMD EPYC).", "single points of a molecule in VASP, in rev-vdW-DF2, optB88-vdW, BEEF-vdW (14 atoms): 214 s on 32 vCPUs (AMD EPYC).", "single points of a molecule in VASP, in r²SCAN+rVV10 (14 atoms): 139 s on 32 vCPUs (AMD EPYC).", "search over packings with the learned potential PET-MAD-S and D3, 8 runs (56 to 68 atoms): 205 to 463 s each on 32 vCPUs (AMD EPYC, Intel Xeon).", "rev-vdW-DF2 relaxation in VASP, with the learned potential PET-MAD-S choosing the steps, 11 runs (56 to 68 atoms): 1,407 to 4,188 s each on 32 vCPUs (AMD EPYC, Intel Xeon).", "rev-vdW-DF2 relaxation in VASP, with the learned potential PET-MAD-S choosing the steps, 13 runs (20 to 40 atoms): 1,104 to 5,004 s each on 16 vCPUs (AMD EPYC, Intel Xeon).", "single points in VASP, in rev-vdW-DF2, optB88-vdW, BEEF-vdW, 3 runs (56 to 68 atoms): 2,276 to 5,121 s each on 32 vCPUs (AMD EPYC).", "single points in VASP, in r²SCAN+rVV10, 6 runs (28 to 68 atoms): 3,700 to 8,623 s each on 32 vCPUs (AMD EPYC, Intel Xeon).", "single points in VASP, in rev-vdW-DF2, with spin, 3 runs (56 to 68 atoms): 647 to 1,592 s each on 32 vCPUs (AMD EPYC, Intel Xeon).", "single points in VASP, in rev-vdW-DF2, optB88-vdW, BEEF-vdW, 3 runs (28 to 40 atoms): 5,524 to 7,009 s each on 16 vCPUs (AMD EPYC).", "search over packings with the learned potential PET-MAD-S and D3, 2 runs (34 atoms): 193 to 244 s each on 16 vCPUs (AMD EPYC)."]}